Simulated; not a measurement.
{"material": "C2/c LuNbO₄(010) on I4₁/a CaMoO₄(112)", "family": "junctions of semiconductors and insulators", "design": {"substrate": "CaMoO4", "film": "LuNbO4", "fit": 1}, "method": "One abrupt interface between two stoichiometric slabs in vacuum, at 0 K, with the film strained to the substrate. Indices are on the axes of each space group's standard setting. Each crystal was relaxed beforehand in r²SCAN+rVV10 in VASP. The learned potential PET-MAD ranked its faces and endings, and with D3 chose the arrangement, and but for magnetic metals and some other magnets set the film's thinning and inner displacements and each slab's far face, which DFT holds as they are. r²SCAN+rVV10 in our DFT code (PAW, 480 eV, dipole correction) relaxed up to 6 Å on each side of the interface, and the same atoms of each slab alone, for up to three pairs of endings. The values are those of the pair with the highest work of separation less the cost of its two cuts, which is the potential's less what the bare slabs gain in DFT. Band edges are those of the unstrained bulk crystals in HSE06, plus any spin–orbit shift from r²SCAN in VASP, lined up by the atoms' potentials in each slab's middle, and followed to the interface along any field there.", "check_against_measurements": {"summary": "The valence offsets were compared with published measurements on 103 pairs, whatever face was measured, and the conduction offsets on 40, many of them derived from measured gaps. They were 0.91 and 0.93 eV off (root mean square). Half of the valence offsets were within 0.38 eV, but 19 missed by over 1 eV, and the worst by 3.9 eV. Sorted afterwards, those with a face that is said to be made neutral by a partly filled plane, or with a warning of a field, did no better than predicting no change, and those with a gap of over 6 eV were about 1.2 eV off. The work and the dipole are unchecked. About a fifth of the library was added after this comparison: most of its magnets, ordered alloys and semimetals, every crystal of over 24 atoms, and those with Pr, Nd or a noble gas.", "properties": {"valence offset": {"bar": "missed, with a mean error in a change of 0.92 eV, against a bar of 0.35 and 1.76 for predicting no change", "least_change_taken_as_resolved": "0.95 eV"}, "conduction offset": {"bar": "missed, with a mean error in a change of 0.70 eV, against a bar of 0.35 and 1.42 for predicting no change", "least_change_taken_as_resolved": "0.95 eV"}}}, "known_limit": "Where our DFT code holds a lanthanide's 4f shell in the core, it uses pslibrary's PAW files with an added f projector. That projector was set by agreement with VASP, so a repeat in VASP isn't wholly independent. Our DFT code often warns that a k-mesh, which is shifted off Γ, lacks the crystal's symmetry. For 107 bulk crystals with that warning, the HSE06 gaps were within 0.1 eV of VASP's. Its effect on the slabs is untested.", "warnings": ["The 4f electrons of Lu are held in the core, as for a trivalent atom, by pslibrary's PAW files with an added f projector that was set by agreement with VASP.", "Nothing tests how far the two crystals would react in time, or whether this interface could be grown. Other faces, endings or oxygen contents can give very different values."], "substrate": {"formula": "CaMoO4", "space_group": "I4_1/a", "lattice_lengths_A": [5.209, 5.209, 11.305], "face": "(112)", "cells_in_the_ending": 1, "outer_planes_before_relaxing": "O, O₂ at 1.0 Å, Ca₂Mo₂O at 1.7 Å, O at 2.0 Å", "on_the_relaxed_bare_face": "each element's outermost atom lies at a depth of 0.0 Å for O, 1.7 Å for Mo and 1.8 Å for Ca", "hse06_gap_eV": 4.82, "r2scan_rvv10_gap_without_spin_orbit_coupling_eV": 3.75, "spin_orbit_coupling_included": true, "bare_ionisation_energy_eV": 8.45, "bare_electron_affinity_eV": 3.63}, "film": {"formula": "LuNbO4", "space_group": "C2/c", "lattice_lengths_A": [6.954, 10.71, 5.019], "face": "(010)", "cells_in_the_ending": 1, "outer_planes_before_relaxing": "O₂, LuNb at 1.0 Å, O₂ at 1.9 Å, O₂ at 2.6 Å", "on_the_relaxed_bare_face": "each element's outermost atom lies at a depth of 0.0 Å for O, 1.0 Å for Lu and 1.1 Å for Nb", "note": "The lattice lengths are the unstrained crystal's, and the bare levels the strained film's.", "hse06_gap_eV": 5.2, "r2scan_rvv10_gap_without_spin_orbit_coupling_eV": 4.1, "spin_orbit_coupling_included": true, "bare_ionisation_energy_eV": 8.7, "bare_electron_affinity_eV": 3.49}, "fit": "2 cells of LuNbO₄(010) on 1 of CaMoO₄(112), with [100] along [11-1], in 49.7 Å² and 168 atoms; the film is strained by −0.2% and −3.7% in the plane and +1.6% along its normal", "values": {"valence_offset_eV": 0.12, "conduction_offset_eV": 0.51, "work_of_separation_J_per_m2": 0.91, "shortest_distance_across_A": 2.3, "interface_dipole_eV": 0.37, "alignment": "between types I and II, as the two valence edges are nearly level"}, "standard_errors": {}, "definitions": {"valence_offset_eV": "The film's valence edge less the substrate's.", "conduction_offset_eV": "The film's conduction edge less the substrate's.", "work_of_separation_J_per_m2": "The energy to part the interface into two relaxed slabs, with the film still strained.", "shortest_distance_across_A": "The shortest distance between an atom of the substrate and one of the film.", "interface_dipole_eV": "How far joining raises the film's levels against the substrate's, from where a common vacuum level puts them."}, "search": ["the learned potential PET-MAD, with D3's dispersion, relaxed 32 placings, and has a work of separation of 0.91 J/m² for this one", "CaMoO₄ ends, before relaxing and in one cell of its face, in O, O₂ at 1.0 Å, Ca₂Mo₂O at 1.7 Å, O at 2.0 Å", "LuNbO₄ ends, before relaxing and in one cell of its face, in O₂, LuNb at 1.0 Å, O₂ at 1.9 Å, O₂ at 2.6 Å"], "other_endings": [], "bonding": "shortest distance across 2.30 Å (Lu–O, the film's atom first); contacts within 1.17 times their covalent radii and 0.7 Å of both atoms' shortest: Lu–O 4.0 per nm² at 2.30–2.57 Å, O–Mo 2.0 per nm² at 2.34 Å, O–Ca 6.0 per nm² at 2.39–2.57 Å, Nb–O 2.0 per nm² at 2.52 Å", "structure": {"cell_A": [[6.747, 0.0, 0.0], [0.0, 7.367, 0.0], [0.0, 0.0, 53.76]], "symbols": "O O O O Ca Ca Mo Mo O O O O O O O O Ca Ca Mo Mo O O O O O O O O Ca Ca Mo Mo O O O O O O O O Ca Ca Mo Mo O O O O O O O O Ca Ca Mo Mo O O O O O O O O Ca Ca Mo Mo O O O O O O Lu Nb O O O O Nb Lu O O O O Lu Nb O O O O Nb Lu O O O O Lu Nb O O O O Nb Lu O O O O Lu Nb O O O O Nb Lu O O O O Lu Nb O O O O Nb Lu O O O O Lu Nb O O O O Nb Lu O O O O Lu Nb O O O O Nb Lu O O O O Lu Nb O O O O Nb Lu O O", "substrate_atoms": 72, "positions_from_the_learned_potential_A": [[0.28, 5.67, 6.66], [3.98, 5.95, 7.54], [1.81, 0.42, 7.75], [4.41, 1.51, 7.95], [6.72, 1.69, 8.52], [3.58, 3.76, 8.48], [0.09, 5.46, 8.33], [3.43, 0.05, 8.33], [5.88, 3.93, 8.51], [1.69, 5.05, 9.03], [6.15, 6.93, 9.13], [2.09, 2.25, 9.71], [3.43, 7.1, 10.1], [6.05, 2.2, 10.68], [3.88, 4.05, 10.77], [6.46, 5.12, 11.21], [2.08, 5.55, 11.42], [5.43, 7.33, 11.44], [2.09, 1.85, 11.44], [5.47, 3.67, 11.48], [1.09, 0.39, 11.67], [3.68, 1.53, 12.15], [1.45, 3.29, 12.26], [4.1, 5.85, 12.8], [5.43, 3.36, 13.22], [1.35, 5.91, 13.75], [5.85, 0.33, 13.86], [1.7, 1.46, 14.3], [4.09, 1.84, 14.55], [0.71, 3.68, 14.55], [4.09, 5.53, 14.55], [0.71, -0.0, 14.55], [3.1, 4.07, 14.81], [5.69, 5.2, 15.25], [3.45, 6.98, 15.36], [6.11, 2.17, 15.89], [0.7, 7.04, 16.3], [3.36, 2.23, 16.84], [1.12, 4.01, 16.95], [3.71, 5.14, 17.39], [6.1, 5.53, 17.64], [2.72, -0.0, 17.64], [6.1, 1.84, 17.64], [2.72, 3.68, 17.64], [5.11, 0.38, 17.89], [0.96, 1.51, 18.33], [5.47, 3.3, 18.44], [1.38, 5.85, 18.98], [2.71, 3.36, 19.39], [5.39, 5.92, 19.95], [3.15, 0.33, 20.08], [5.74, 1.46, 20.53], [1.37, 1.85, 20.77], [4.72, 3.66, 20.69], [1.34, 5.53, 20.72], [4.75, 7.36, 20.78], [0.37, 4.07, 20.98], [2.94, 5.17, 21.39], [0.76, 6.97, 21.58], [3.38, 2.14, 22.12], [4.77, 7.0, 22.52], [0.59, 2.29, 23.1], [5.12, 4.19, 22.99], [0.9, 5.16, 23.68], [3.29, 5.49, 23.67], [0.1, 0.11, 23.93], [3.37, 1.83, 23.88], [6.6, 3.73, 23.84], [2.42, 0.32, 24.05], [5.07, 1.6, 24.4], [2.71, 3.33, 24.53], [6.12, 3.73, 25.56], [5.46, 3.74, 47.1], [1.65, 3.79, 47.1], [3.55, 3.77, 46.08], [0.18, 3.77, 46.02], [3.5, 1.82, 45.18], [0.24, 2.03, 45.18], [2.0, 3.87, 44.39], [5.12, 3.67, 44.39], [1.87, 5.61, 43.6], [1.87, 1.93, 43.35], [6.66, 2.25, 42.46], [3.83, 1.6, 42.46], [2.16, 3.46, 41.61], [1.58, 0.39, 41.61], [0.19, 3.77, 40.69], [3.56, 3.77, 40.44], [3.44, 5.5, 39.62], [3.67, 2.04, 39.62], [1.99, 0.19, 38.95], [1.76, 3.66, 38.95], [1.87, 1.93, 38.13], [1.87, 5.61, 37.88], [3.27, 2.23, 36.96], [3.85, 5.3, 36.96], [5.54, 3.46, 36.17], [1.58, 4.07, 36.17], [3.56, 3.77, 35.26], [0.18, 3.77, 35.0], [3.44, 1.82, 34.18], [0.3, 2.04, 34.19], [1.99, 3.88, 33.51], [5.13, 3.66, 33.51], [1.87, 5.61, 32.69], [1.87, 1.93, 32.44], [6.64, 2.23, 31.53], [3.85, 1.62, 31.53], [2.14, 3.44, 30.64], [1.58, 0.4, 30.72], [3.57, 0.09, 29.8], [3.58, 3.78, 29.52], [3.44, 5.51, 28.72], [3.7, 2.04, 28.75], [1.95, 0.14, 28.15], [1.81, 3.66, 27.87], [1.9, 1.83, 27.25], [1.9, 5.64, 27.08], [3.37, 1.54, 26.22], [3.82, 5.69, 25.99], [2.08, 0.06, 47.1], [5.03, 0.11, 47.1], [0.18, 0.08, 46.08], [3.56, 0.09, 46.02], [0.13, 5.5, 45.18], [3.62, 5.72, 45.18], [5.37, 0.19, 44.39], [1.75, 7.35, 44.39], [5.25, 1.93, 43.6], [5.24, 5.61, 43.35], [3.29, 5.93, 42.46], [0.46, 5.29, 42.46], [5.54, 7.15, 41.61], [4.95, 4.07, 41.61], [3.56, 0.08, 40.69], [0.18, 0.09, 40.44], [0.07, 1.82, 39.62], [0.3, 5.72, 39.62], [5.36, 3.88, 38.95], [5.13, 7.34, 38.95], [5.25, 5.61, 38.13], [5.25, 1.93, 37.88], [6.64, 5.91, 36.96], [0.48, 1.62, 36.96], [2.16, 7.15, 36.17], [4.95, 0.39, 36.17], [0.19, 0.08, 35.26], [3.56, 0.09, 35.0], [0.07, 5.5, 34.18], [3.67, 5.72, 34.19], [5.36, 0.19, 33.51], [1.76, 7.34, 33.51], [5.25, 1.93, 32.69], [5.25, 5.61, 32.44], [3.27, 5.91, 31.53], [0.48, 5.3, 31.53], [5.53, 7.12, 30.69], [4.97, 4.09, 30.7], [0.17, 3.77, 29.78], [0.19, 0.08, 29.54], [0.09, 1.83, 28.72], [0.29, 5.69, 28.73], [5.3, 3.92, 28.0], [5.18, 7.35, 27.99], [5.31, 5.65, 27.11], [5.36, 2.0, 26.9], [0.01, 6.18, 26.09], [0.57, 1.46, 26.07]], "relaxed_positions_A": [[0.28, 5.67, 6.66], [3.98, 5.95, 7.54], [1.81, 0.42, 7.75], [4.41, 1.51, 7.95], [6.72, 1.69, 8.52], [3.58, 3.76, 8.48], [0.09, 5.46, 8.33], [3.43, 0.05, 8.33], [5.88, 3.93, 8.51], [1.69, 5.05, 9.03], [6.15, 6.93, 9.13], [2.09, 2.25, 9.71], [3.43, 7.1, 10.1], [6.05, 2.2, 10.68], [3.88, 4.05, 10.77], [6.46, 5.12, 11.21], [2.08, 5.55, 11.42], [5.43, 7.33, 11.44], [2.09, 1.85, 11.44], [5.47, 3.67, 11.48], [1.09, 0.39, 11.67], [3.68, 1.53, 12.15], [1.45, 3.29, 12.26], [4.1, 5.85, 12.8], [5.43, 3.36, 13.22], [1.35, 5.91, 13.75], [5.85, 0.33, 13.86], [1.7, 1.46, 14.3], [4.09, 1.84, 14.55], [0.71, 3.68, 14.55], [4.09, 5.53, 14.55], [0.71, 0.0, 14.55], [3.1, 4.07, 14.81], [5.69, 5.2, 15.25], [3.45, 6.98, 15.36], [6.11, 2.17, 15.89], [0.7, 7.04, 16.3], [3.36, 2.23, 16.84], [1.12, 4.01, 16.95], [3.71, 5.14, 17.39], [6.1, 5.53, 17.64], [2.72, 0.0, 17.64], [6.1, 1.84, 17.64], [2.72, 3.68, 17.64], [5.11, 0.38, 17.89], [0.96, 1.51, 18.33], [5.47, 3.3, 18.44], [1.38, 5.85, 18.98], [2.71, 3.36, 19.39], [5.39, 5.92, 19.95], [3.15, 0.32, 20.07], [5.74, 1.45, 20.52], [1.38, 1.84, 20.78], [4.72, 3.66, 20.7], [1.34, 5.52, 20.72], [4.75, 7.36, 20.78], [0.37, 4.06, 20.98], [2.94, 5.17, 21.39], [0.75, 6.96, 21.58], [3.39, 2.14, 22.11], [4.77, 7.0, 22.52], [0.58, 2.29, 23.11], [5.12, 4.18, 22.99], [0.89, 5.14, 23.7], [3.28, 5.49, 23.67], [0.11, 0.1, 23.93], [3.38, 1.83, 23.87], [6.58, 3.72, 23.86], [2.42, 0.32, 24.05], [5.09, 1.62, 24.39], [2.73, 3.33, 24.52], [6.06, 3.75, 25.58], [5.47, 3.74, 47.03], [1.66, 3.79, 47.03], [3.56, 3.77, 46.02], [0.19, 3.77, 45.95], [3.51, 1.82, 45.11], [0.25, 2.03, 45.11], [2.01, 3.87, 44.32], [5.13, 3.66, 44.32], [1.88, 5.61, 43.54], [1.88, 1.93, 43.29], [6.67, 2.25, 42.39], [3.84, 1.6, 42.39], [2.17, 3.46, 41.54], [1.59, 0.39, 41.54], [0.2, 3.77, 40.63], [3.57, 3.77, 40.38], [3.45, 5.5, 39.55], [3.68, 2.03, 39.56], [2.0, 0.19, 38.88], [1.77, 3.66, 38.89], [1.88, 1.93, 38.06], [1.88, 5.61, 37.81], [3.28, 2.23, 36.9], [3.86, 5.3, 36.9], [5.55, 3.46, 36.1], [1.59, 4.07, 36.1], [3.57, 3.77, 35.19], [0.19, 3.77, 34.94], [3.45, 1.82, 34.12], [0.31, 2.03, 34.12], [2.0, 3.88, 33.44], [5.14, 3.66, 33.45], [1.88, 5.61, 32.63], [1.88, 1.93, 32.37], [6.65, 2.23, 31.46], [3.86, 1.62, 31.46], [2.14, 3.43, 30.61], [1.6, 0.4, 30.68], [3.58, 0.09, 29.75], [3.6, 3.78, 29.51], [3.44, 5.5, 28.71], [3.72, 2.04, 28.73], [1.97, 0.13, 28.12], [1.81, 3.66, 27.85], [1.92, 1.84, 27.22], [1.92, 5.64, 27.09], [3.4, 1.56, 26.19], [3.82, 5.69, 25.99], [2.09, 0.06, 47.03], [5.04, 0.11, 47.03], [0.19, 0.08, 46.02], [3.57, 0.08, 45.95], [0.14, 5.5, 45.11], [3.63, 5.72, 45.11], [5.38, 0.19, 44.32], [1.76, 7.35, 44.32], [5.26, 1.93, 43.54], [5.25, 5.61, 43.29], [3.3, 5.93, 42.39], [0.47, 5.29, 42.39], [5.55, 7.14, 41.54], [4.96, 4.07, 41.54], [3.57, 0.08, 40.63], [0.19, 0.08, 40.38], [0.08, 1.82, 39.55], [0.31, 5.72, 39.56], [5.37, 3.88, 38.88], [5.14, 7.34, 38.89], [5.26, 5.61, 38.06], [5.26, 1.93, 37.81], [6.65, 5.91, 36.9], [0.49, 1.62, 36.9], [2.17, 7.14, 36.1], [4.96, 0.39, 36.1], [0.2, 0.08, 35.19], [3.57, 0.08, 34.94], [0.08, 5.5, 34.12], [3.68, 5.72, 34.12], [5.37, 0.19, 33.44], [1.77, 7.34, 33.45], [5.26, 1.93, 32.63], [5.26, 5.61, 32.37], [3.28, 5.91, 31.46], [0.49, 5.3, 31.46], [5.53, 7.11, 30.65], [5.0, 4.09, 30.68], [0.18, 3.76, 29.74], [0.2, 0.08, 29.52], [0.1, 1.83, 28.69], [0.32, 5.69, 28.7], [5.32, 3.91, 28.01], [5.19, 7.35, 27.96], [5.34, 5.64, 27.08], [5.37, 2.0, 26.91], [0.05, 6.18, 26.08], [0.58, 1.48, 26.05]], "largest_force_eV_per_A": 0.059}, "run_times": ["structure search with the learned potential PET-MAD and D3 (168 atoms): 421 s on 16 vCPUs (AMD EPYC).", "r²SCAN+rVV10 potentials and edges of a bulk crystal in our DFT code (12 atoms): 6 s on 16 vCPUs (AMD EPYC).", "HSE06 band edges of a bulk crystal in our DFT code (12 atoms): 10 s on 16 vCPUs (AMD EPYC).", "r²SCAN+rVV10 potentials and edges of a bulk crystal in our DFT code (12 atoms): 8 s on 16 vCPUs (AMD EPYC).", "HSE06 band edges of a bulk crystal in our DFT code (12 atoms): 42 s on 16 vCPUs (AMD EPYC).", "r²SCAN+rVV10 relaxation of a slab in our DFT code, 2 runs (96 to 168 atoms): 335 to 2,089 s each on 16 vCPUs (AMD EPYC, Intel Xeon).", "r²SCAN+rVV10 single point of a slab in our DFT code, 2 runs (96 to 168 atoms): 262 to 1,549 s each on 16 vCPUs (Intel Xeon).", "r²SCAN+rVV10 relaxation of a slab in our DFT code (72 atoms): 68 s on 16 vCPUs (Intel Xeon).", "r²SCAN+rVV10 single point of a slab in our DFT code (72 atoms): 45 s on 16 vCPUs (AMD EPYC)."]}